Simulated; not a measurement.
{"formula": "ZrTi6Bi6", "space_group": "P6/mmm", "property": "orbital make-up of the electronic states", "method": {"name": "r²SCAN, with Löwdin's projections of the states", "program": "our DFT code", "known_error": "In our tests on 61 crystals, our DFT code and VASP agreed within 0.05 eV on a centre and 1 point on a share nine times in ten, but another choice of orbitals often changes a share by 10 to 60% of itself, and typically moves a centre by 0.1 eV, or by 0.3 for an early metal's d and 0.7 for a metal's p."}, "notes": ["Our DFT code projects the states on free atoms' orbitals, made orthogonal by Löwdin's method, and our own script averages over energy, so counts and shares are approximate.", "A shell's centre is the mean energy of the middle 80% of its filled states, over all its element's atoms, and its marks are the means around their 10% and 90% points. Its count includes its share of the bonds, so a formally empty shell has one too.", "Energies are from the Fermi level, and states are counted down to −17 eV. A shell may have gaps between its marks, so its centre is a mean and needn't be a level. Weight in a distant band can pull a mark far out, and the centre too.", "Densities of states are of both spins, and are converged to about 5%, except beside narrow peaks and in dips. Those at the Fermi level are averaged over about 0.1 eV, so beside a steep edge they take in its tail.", "The rest of the states lies in shells that aren't named, such as most elements' outer s, or in no orbital, as between the atoms. Most metals' empty p shells aren't projected on, so their neighbours' counts and shares take in part of that weight.", "These states are calculated without spin–orbit coupling, which would split Bi 6p."], "values": {"filled_shells": {"Zr 4d": {"electrons_per_atom": 3.2, "centre_eV": -2.07, "lower_mark_eV": -6.0, "upper_mark_eV": -0.5}, "Ti 3d": {"electrons_per_atom": 3.1, "centre_eV": -1.71, "lower_mark_eV": -4.5, "upper_mark_eV": -0.5}, "Bi 6s": {"electrons_per_atom": 1.7, "centre_eV": -11.85, "lower_mark_eV": -13.1, "upper_mark_eV": -8.7}, "Bi 6p": {"electrons_per_atom": 3.6, "centre_eV": -3.69, "lower_mark_eV": -5.8, "upper_mark_eV": -1.7}}, "states_at_the_fermi_level_per_eV_per_atom": 0.46, "mean_states_per_eV_per_atom_in_ranges_from_the_fermi_level": {"−1.5 to 0 eV": 0.68, "−0.3 to 0 eV": 0.3, "0 to 0.3 eV": 0.75, "0 to 1.5 eV": 1.14}, "shares_at_the_fermi_level_percent": {"Ti 3d": 72, "Bi 6p": 12, "Zr 4d": 8, "Bi 6s": 2, "the rest": 7}, "states_at_the_fermi_level_per_eV_per_atom_of_its_element": {"Zr 4d": 0.48, "Ti 3d": 0.71, "Bi 6s": 0.017, "Bi 6p": 0.12}}, "structure": {"cell": {"a": 5.802, "c": 9.634}, "sites": [["Zr", "1a", 0, 0, 0], ["Ti", "6i", 0.5, 0, 0.2502], ["Bi", "2c", "1/3", "2/3", 0], ["Bi", "2d", "1/3", "2/3", 0.5], ["Bi", "2e", 0, 0, 0.3109]], "relaxed_in": "r²SCAN", "starting_structure": "a guess, made by putting other elements into another crystal's structure, and relaxing or resizing it with learned potentials"}, "ground_state": {"method": "r²SCAN", "program": "our DFT code", "energy_above_hull_meV_per_atom": 0, "magnetic_order": "none"}, "notes_on_the_results": {"notes": ["Within 1.5 eV of the Fermi level the density of states, per eV and atom and averaged over about 0.1 eV, is highest (1.88) at the upper end of that range. Within 1.5 eV of the Fermi level it is lowest (0.27) at −0.20 eV."]}, "run_times": {"this_property": ["Our DFT code, r²SCAN single point with density of states (13 atoms, 196 k-points, 1,183-point k-mesh for the density of states): 19 s on 16 vCPUs (AMD EPYC)."]}}